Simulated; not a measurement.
{"material": "Fm-3m ThP(100) on Cmc2₁ Rb₂S₃(100)", "family": "metals on semiconductors and insulators", "design": {"substrate": "Rb2S3", "film": "ThP", "fit": 1}, "method": "One abrupt interface between two stoichiometric slabs in vacuum, at 0 K, with the film strained to the substrate. Each crystal was relaxed beforehand in r²SCAN+rVV10 in VASP. The learned potential PET-MAD ranked its faces and endings, and with D3 chose the arrangement, and but for a ferromagnet set the film's thinning and inner displacements and each slab's far face, which DFT holds as they are. r²SCAN+rVV10 in our DFT code (PAW, 480 eV, dipole correction) relaxed up to 6 Å on each side of the interface, and the same atoms of each slab alone, for up to three pairs of endings. The values are those of the pair with the highest work of separation less what its two cuts cost in the potential. Band edges are those of the unstrained bulk crystals in HSE06, plus any spin–orbit shift from r²SCAN in VASP, lined up by the atoms' potentials in each slab's middle, and followed to the interface along any field there.", "check_against_measurements": {"summary": "The barriers were compared with published measurements on 249 pairs, whatever face was measured and with a pair's two barriers related by its measured gap, and were 0.45 eV off for electrons and 0.53 for holes (root mean square), with the largest misses on wide gaps. Their differences between two substrates under one metal beat predicting none, though for electrons only narrowly without the gaps of over 5 eV, but those between two metals on one substrate didn't: they were 0.44 eV off against 0.38, though 70% of those measured at 0.2 eV or more had the right sign. The works were compared with those of 62 pairs, mostly from liquid drops on ceramics or glass and then raised by 28% (the median by which the solid metals' calculated surface energies exceed their liquids' measured surface tensions), and were 0.76 J/m² too high on average, most of all on nitrides, SiC and diamond, and their differences were worse than predicting none (1.04 against 0.54 J/m²). The dipole is unchecked. Where two metals' barriers were calculated to differ by 0.65 eV or more, the measured difference was typically a third of that, so a ranking of metals is the calculation's, and may not hold in real contacts. The 25 electron barriers that were calculated at 0.6 eV or less, with 1.5 eV or more for holes, were 0.5 eV too low on average. About a fifth of the library was added after this comparison: most of its magnets, ordered alloys and semimetals, every crystal of over 24 atoms, and those with Pr, Nd or a noble gas. Eleven electron barriers with those metals, seven of them Cr's, were then 0.77 eV off, or 0.43 without Cr on BN, which was 2.2 eV too low. Three more were stopped unfinished.", "properties": {"electron barrier": {"bar": "missed, with an error in a change of substrate of 0.63 eV, against a bar of 0.40 and 1.31 for predicting no change", "least_change_taken_as_resolved": "0.65 eV"}, "hole barrier": {"bar": "missed, with an error in a change of substrate of 0.80 eV, against a bar of 0.40 and 1.71 for predicting no change", "least_change_taken_as_resolved": "0.8 eV"}}, "failed": {"a barrier's change between two metals on one substrate": "an error of 0.44 eV, against a bar of 0.40 and 0.38 for predicting no change", "work of separation": "an error in a change of 1.04 J/m², against a bar of 0.45 and 0.54 for predicting no change"}}, "warnings": ["Nothing tests whether the two crystals would react, or whether this interface could be grown. Other faces, endings or oxygen contents can give very different values."], "caution": "Some of these results are doubtful; see the notes after them.", "substrate": {"formula": "Rb2S3", "space_group": "Cmc2_1", "lattice_lengths_A": [7.463, 10.368, 7.638], "face": "(100)", "cells_in_the_ending": 1, "outer_planes_before_relaxing": "S₂, Rb₄S₂ at 1.7 Å", "hse06_gap_eV": 2.4, "spin_orbit_coupling_included": true, "bare_ionisation_energy_eV": 5.28, "bare_electron_affinity_eV": 2.88}, "film": {"formula": "ThP", "space_group": "Fm-3m", "lattice_lengths_A": [5.854, 5.854, 5.854], "face": "(100)", "cells_in_the_ending": 1, "outer_planes_before_relaxing": "ThP, ThP at 2.9 Å", "bare_work_function_eV": 2.9}, "fit": "9 cells of ThP(100) on 2 of Rb₂S₃(100), with [02-1] along [01-1], in 158.4 Å² and 172 atoms; the film is strained by +4.4% and −1.6% in the plane and −0.1% along its normal", "values": {"electron_barrier_eV": 0.89, "hole_barrier_eV": 1.51, "work_of_separation_J_per_m2": 1.01, "shortest_distance_across_A": 2.52, "interface_dipole_eV": -0.87}, "standard_errors": {}, "definitions": {"electron_barrier_eV": "The substrate's conduction edge less the Fermi level.", "hole_barrier_eV": "The Fermi level less the substrate's valence edge.", "work_of_separation_J_per_m2": "The energy to part the interface into two relaxed slabs, with the film still strained.", "shortest_distance_across_A": "The shortest distance between an atom of the substrate and one of the film.", "interface_dipole_eV": "How far joining raises the film's levels against the substrate's, from where a common vacuum level puts them."}, "search": ["the learned potential PET-MAD, with D3's dispersion, relaxed 32 placings, and has a work of separation of 0.73 J/m² for this one", "Rb₂S₃ ends, before relaxing and in one cell of its face, in S₂, Rb₄S₂ at 1.7 Å", "ThP ends, before relaxing and in one cell of its face, in ThP, ThP at 2.9 Å"], "other_endings": [], "bonding": "shortest distance across 2.52 Å (Th–S, the film's atom first); contacts within 1.17 times their covalent radii and 0.7 Å of both atoms' shortest: Th–S 5.7 per nm² at 2.52–2.99 Å, Th–Rb 0.6 per nm² at 4.57 Å", "structure": {"cell_A": [[7.638, 10.368, 0.0], [-7.638, 10.368, 0.0], [0.0, 0.0, 43.2]], "symbols": "S S Rb Rb Rb Rb S S S S S S Rb Rb Rb Rb S S S S S S Rb Rb Rb Rb S S S S S S Rb Rb Rb Rb S S S S S S Rb Rb Rb Rb S S S S S S Rb Rb Rb Rb S S S S S S Rb Rb Rb Rb S S S S S S Rb Rb Rb Rb S S S S S S Rb Rb Rb Rb S S S S S S Rb Rb Rb Rb S S S S Th P Th P Th P Th P Th P Th P Th P Th P Th P Th P Th P Th P Th P Th P Th P Th P Th P Th P Th P Th P Th P Th P Th P Th P Th P Th P Th P Th P Th P Th P Th P Th P Th P Th P Th P Th P", "substrate_atoms": 100, "positions_from_the_learned_potential_A": [[-1.17, 13.41, 6.9], [2.65, 7.33, 6.9], [3.85, 9.7, 8.74], [0.04, 11.03, 8.73], [-2.03, 16.46, 8.21], [1.79, 4.27, 8.21], [1.47, 7.5, 8.58], [-2.34, 13.23, 8.59], [2.61, 6.86, 10.22], [-1.2, 13.88, 10.22], [-1.24, 18.95, 10.55], [-5.05, 12.16, 10.55], [-3.84, 14.81, 12.25], [-0.02, 16.29, 12.25], [-2.13, 11.45, 12.25], [1.69, 9.28, 12.25], [1.4, 2.13, 12.25], [5.22, 8.23, 12.25], [-5.07, 12.05, 13.92], [6.39, 8.69, 13.92], [-1.25, 13.87, 14.31], [2.57, 6.86, 14.31], [3.8, 9.63, 15.98], [-0.02, 11.11, 15.98], [-2.13, 16.64, 15.98], [1.69, 4.1, 15.98], [1.4, 7.32, 15.98], [-2.42, 13.42, 15.98], [2.57, 6.86, 17.65], [-1.25, 13.87, 17.65], [6.39, 8.69, 18.04], [-5.07, 12.05, 18.04], [-3.76, 14.82, 19.52], [-0.01, 16.29, 19.58], [-2.12, 11.45, 19.62], [1.77, 9.28, 19.84], [1.47, 2.23, 19.75], [5.25, 8.2, 19.73], [-4.91, 12.37, 21.43], [6.37, 8.65, 21.45], [-1.09, 13.86, 21.68], [1.73, 8.06, 23.19], [4.2, 9.99, 23.67], [0.22, 11.02, 22.99], [-0.85, 16.45, 23.61], [2.56, 4.86, 23.64], [0.98, 7.7, 25.16], [-2.28, 13.44, 23.31], [4.51, 7.27, 25.43], [-0.97, 13.25, 25.0], [-1.17, 3.04, 6.9], [-4.99, 7.33, 6.9], [-3.79, 9.7, 8.74], [0.04, 0.66, 8.73], [-2.03, 6.09, 8.21], [1.79, 14.64, 8.21], [1.47, 17.87, 8.58], [5.3, 13.23, 8.59], [-5.03, 6.86, 10.22], [-1.2, 3.51, 10.22], [-1.24, 8.59, 10.55], [2.59, 12.16, 10.55], [3.8, 14.81, 12.25], [-0.02, 5.93, 12.25], [5.51, 11.45, 12.25], [-5.95, 9.28, 12.25], [1.4, 12.5, 12.25], [-2.42, 8.23, 12.25], [2.57, 12.05, 13.92], [-1.25, 8.69, 13.92], [-1.25, 3.5, 14.31], [2.57, 17.23, 14.31], [-3.84, 9.63, 15.98], [-0.02, 0.74, 15.98], [-2.13, 6.27, 15.98], [1.69, 14.47, 15.98], [1.4, 17.69, 15.98], [5.22, 13.42, 15.98], [2.57, 17.23, 17.65], [-1.25, 3.5, 17.65], [-1.25, 8.69, 18.04], [2.57, 12.05, 18.04], [3.81, 14.88, 19.68], [-0.09, 5.95, 19.51], [5.52, 11.42, 19.61], [-5.87, 9.32, 19.72], [1.51, 12.53, 19.79], [-2.5, 8.23, 19.65], [2.79, 12.19, 21.45], [-1.36, 8.72, 21.33], [-1.18, 3.45, 21.62], [2.35, 17.17, 21.83], [-3.39, 10.16, 23.6], [0.26, 0.72, 23.06], [-1.09, 6.25, 23.3], [2.57, 14.57, 23.86], [-5.54, 7.55, 23.73], [-1.9, 3.11, 23.52], [-3.71, 7.15, 24.75], [-0.22, 3.44, 24.79], [0.51, 12.48, 36.09], [-2.45, 13.06, 36.3], [-2.46, 13.06, 33.32], [0.51, 12.49, 33.33], [0.52, 12.47, 30.46], [-2.46, 13.04, 30.38], [-2.4, 13.05, 27.5], [0.6, 12.44, 27.51], [3.91, 14.79, 36.09], [0.94, 15.36, 36.3], [0.94, 15.37, 33.32], [3.91, 14.79, 33.33], [3.92, 14.8, 30.45], [0.94, 15.36, 30.44], [0.94, 15.33, 27.7], [3.89, 14.77, 27.45], [-0.34, 6.72, 36.09], [-3.3, 7.3, 36.3], [-3.3, 7.3, 33.32], [-0.34, 6.73, 33.33], [-0.34, 6.72, 30.45], [-3.32, 7.31, 30.38], [-3.4, 7.31, 27.49], [-0.4, 6.7, 27.56], [3.06, 9.03, 36.09], [0.09, 9.6, 36.3], [0.09, 9.61, 33.32], [3.06, 9.03, 33.33], [3.05, 9.03, 30.49], [0.07, 9.6, 30.36], [0.13, 9.55, 27.49], [3.02, 9.19, 27.64], [6.45, 11.33, 36.09], [3.49, 11.91, 36.3], [3.49, 11.91, 33.32], [6.45, 11.33, 33.33], [6.47, 11.33, 30.44], [3.49, 11.92, 30.45], [3.5, 11.94, 27.72], [6.44, 11.26, 27.43], [2.21, 3.26, 36.09], [-0.76, 3.84, 36.3], [-0.76, 3.85, 33.32], [2.21, 3.27, 33.33], [2.22, 3.29, 30.4], [-0.75, 3.84, 30.38], [-0.77, 3.82, 27.5], [2.26, 3.33, 27.36], [-2.03, 15.94, 36.09], [2.64, 6.15, 36.3], [2.64, 6.15, 33.32], [-2.03, 15.94, 33.33], [-2.05, 15.93, 30.47], [2.63, 6.16, 30.31], [2.63, 6.33, 27.34], [-1.9, 15.83, 27.64], [1.36, 18.24, 36.09], [6.03, 8.45, 36.3], [6.03, 8.45, 33.32], [1.36, 18.25, 33.33], [1.36, 18.25, 30.45], [6.02, 8.45, 30.38], [5.98, 8.38, 27.51], [1.29, 18.25, 27.45], [-2.88, 10.18, 36.09], [-5.85, 10.75, 36.3], [-5.85, 10.76, 33.32], [-2.88, 10.18, 33.33], [-2.89, 10.17, 30.43], [-5.85, 10.77, 30.4], [-5.87, 10.77, 27.64], [-2.89, 10.19, 27.4]], "relaxed_positions_A": [[-1.17, 13.41, 6.9], [2.65, 7.33, 6.9], [3.85, 9.7, 8.74], [0.04, 11.03, 8.73], [-2.03, 16.46, 8.21], [1.79, 4.27, 8.21], [1.47, 7.5, 8.58], [-2.34, 13.23, 8.59], [2.61, 6.86, 10.22], [-1.2, 13.88, 10.22], [-1.24, 18.95, 10.55], [-5.05, 12.16, 10.55], [-3.84, 14.81, 12.25], [-0.02, 16.29, 12.25], [-2.13, 11.45, 12.25], [1.69, 9.28, 12.25], [1.4, 2.13, 12.25], [5.22, 8.23, 12.25], [-5.07, 12.05, 13.92], [6.39, 8.69, 13.92], [-1.25, 13.87, 14.31], [2.57, 6.86, 14.31], [3.8, 9.63, 15.98], [-0.02, 11.11, 15.98], [-2.13, 16.64, 15.98], [1.69, 4.1, 15.98], [1.4, 7.32, 15.98], [-2.42, 13.42, 15.98], [2.57, 6.86, 17.65], [-1.25, 13.87, 17.65], [6.39, 8.69, 18.04], [-5.07, 12.05, 18.04], [-3.83, 14.79, 19.52], [-0.06, 16.35, 19.51], [-2.1, 11.47, 19.82], [1.81, 9.33, 19.92], [1.31, 2.22, 19.63], [5.08, 8.21, 19.6], [-5.08, 12.47, 21.29], [6.25, 8.52, 21.32], [-2.12, 13.38, 22.65], [1.69, 8.34, 23.47], [4.35, 9.98, 23.65], [0.14, 11.32, 23.58], [-0.87, 16.35, 23.34], [2.8, 4.8, 23.58], [1.11, 7.58, 25.38], [-2.97, 12.7, 24.46], [4.67, 7.26, 25.42], [0.06, 14.14, 25.41], [-1.17, 3.04, 6.9], [-4.99, 7.33, 6.9], [-3.79, 9.7, 8.74], [0.04, 0.66, 8.73], [-2.03, 6.09, 8.21], [1.79, 14.64, 8.21], [1.47, 17.87, 8.58], [5.3, 13.23, 8.59], [-5.03, 6.86, 10.22], [-1.2, 3.51, 10.22], [-1.24, 8.59, 10.55], [2.59, 12.16, 10.55], [3.8, 14.81, 12.25], [-0.02, 5.93, 12.25], [5.51, 11.45, 12.25], [-5.95, 9.28, 12.25], [1.4, 12.5, 12.25], [-2.42, 8.23, 12.25], [2.57, 12.05, 13.92], [-1.25, 8.69, 13.92], [-1.25, 3.5, 14.31], [2.57, 17.23, 14.31], [-3.84, 9.63, 15.98], [-0.02, 0.74, 15.98], [-2.13, 6.27, 15.98], [1.69, 14.47, 15.98], [1.4, 17.69, 15.98], [5.22, 13.42, 15.98], [2.57, 17.23, 17.65], [-1.25, 3.5, 17.65], [-1.25, 8.69, 18.04], [2.57, 12.05, 18.04], [3.74, 15.0, 19.84], [-0.1, 5.9, 19.52], [5.46, 11.43, 19.66], [-5.94, 9.31, 19.86], [1.44, 12.57, 19.74], [-2.39, 8.24, 19.74], [2.63, 12.26, 21.44], [-1.06, 8.61, 21.31], [-1.24, 3.43, 21.73], [2.16, 17.14, 21.73], [-3.52, 9.71, 23.16], [0.28, 0.69, 23.01], [-0.84, 6.22, 23.38], [2.91, 14.95, 23.88], [-6.26, 8.14, 23.13], [-1.74, 3.1, 23.71], [-3.23, 7.16, 24.95], [0.05, 3.34, 24.83], [0.72, 12.38, 36.18], [-2.25, 12.96, 36.39], [-2.25, 12.96, 33.41], [0.72, 12.39, 33.42], [0.68, 12.39, 30.55], [-2.25, 12.96, 30.36], [-2.05, 13.05, 27.11], [0.85, 12.19, 27.7], [4.11, 14.69, 36.18], [1.14, 15.26, 36.39], [1.14, 15.27, 33.41], [4.11, 14.69, 33.42], [4.13, 14.72, 30.55], [1.15, 15.27, 30.47], [1.12, 15.25, 27.59], [4.1, 14.66, 27.58], [-0.13, 6.62, 36.18], [-3.1, 7.2, 36.39], [-3.1, 7.2, 33.41], [-0.13, 6.63, 33.42], [-0.14, 6.62, 30.58], [-3.11, 7.22, 30.47], [-3.13, 7.23, 27.47], [-0.15, 6.55, 27.74], [3.26, 8.92, 36.18], [0.29, 9.5, 36.39], [0.29, 9.51, 33.41], [3.26, 8.93, 33.42], [3.27, 8.91, 30.59], [0.28, 9.5, 30.44], [0.35, 9.39, 27.56], [3.25, 9.09, 27.77], [6.66, 11.23, 36.18], [3.69, 11.81, 36.39], [3.69, 11.81, 33.41], [6.66, 11.23, 33.42], [6.67, 11.23, 30.54], [3.69, 11.82, 30.52], [3.72, 11.83, 27.78], [6.66, 11.17, 27.54], [2.41, 3.16, 36.18], [-0.55, 3.74, 36.39], [-0.56, 3.75, 33.41], [2.41, 3.17, 33.42], [2.44, 3.2, 30.5], [-0.54, 3.74, 30.46], [-0.54, 3.72, 27.58], [2.46, 3.24, 27.5], [-1.83, 15.84, 36.18], [2.84, 6.05, 36.39], [2.84, 6.05, 33.41], [-1.83, 15.84, 33.42], [-1.85, 15.83, 30.58], [2.83, 6.06, 30.38], [2.89, 6.23, 27.37], [-1.8, 15.79, 27.82], [1.56, 18.14, 36.18], [6.24, 8.35, 36.39], [6.23, 8.35, 33.41], [1.56, 18.15, 33.42], [1.56, 18.16, 30.54], [6.23, 8.36, 30.43], [6.16, 8.28, 27.5], [1.49, 18.2, 27.59], [-2.68, 10.08, 36.18], [-5.65, 10.65, 36.39], [-5.65, 10.66, 33.41], [-2.68, 10.08, 33.42], [-2.68, 10.11, 30.51], [-5.64, 10.68, 30.45], [-5.63, 10.7, 27.67], [-2.65, 10.17, 27.56]], "largest_force_eV_per_A": 0.051}, "notes_on_the_results": {"known_limit": "The crystals have begun to react or mix, which the values include, where atoms have lost at least half of their shortest bonds to their own crystal and are bonded to the other: 5 S of Rb₂S₃ (from S to Th). Against measurements of liquid metals on crystals with a gap, this method's works of separation did worse than predicting no change. They are those of ideal, clean faces, and can be many times the measured ones, above all on diamond, SiC and nitrides.", "warnings": ["The interface has rearranged, moving an atom of S in Rb₂S₃ by 2.4 Å. The work includes that, and another search could end elsewhere."]}, "run_times": ["structure search with the learned potential PET-MAD and D3 (172 atoms): 282 s on 16 vCPUs (AMD EPYC).", "r²SCAN+rVV10 potentials and edges of a bulk crystal in our DFT code (10 atoms): 9 s on 16 vCPUs (AMD EPYC).", "HSE06 band edges of a bulk crystal in our DFT code (10 atoms): 13 s on 16 vCPUs (AMD EPYC).", "r²SCAN+rVV10 relaxation of a slab in our DFT code, 3 runs (72 to 172 atoms): 65 to 1,729 s each on 16 vCPUs (AMD EPYC).", "r²SCAN+rVV10 single point of a slab in our DFT code (172 atoms): 308 s on 60 vCPUs (AMD EPYC).", "r²SCAN+rVV10 single point of a slab in our DFT code, 2 runs (72 to 100 atoms): 123 to 170 s each on 16 vCPUs (AMD EPYC)."]}